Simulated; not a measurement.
{"reaction": "TiCl4 + SiHCl → Ti(SiHCl2)Cl3", "what": "Insertion in the gas: SiHCl inserts into the Ti–Cl bond.", "about": "One reaction of two uncharged molecules in the gas. The first is a precursor for atomic layer or chemical vapour deposition, a fragment of one or the product of its earlier exchanges, and the other a co-reactant, etchant, by-product or radical that it may meet. Such reactions run where doses overlap, and are only analogues of those on a surface. The reaction was listed by rule, so the same pair may react faster in another way, and its molecules may never have been made. Each is taken as a monomer, though some, such as BH3 and many of Al's, dimerise. Formulas show which atoms are joined, and no multiple bonds.", "method": {"program": "PySCF 2.15.1, in Gaussian basis sets with density fitting. Elements beyond Kr have scalar-relativistic core potentials, and lighter ones no relativity.", "search": "The learned potential OrbMol-v2 searched each molecule's shapes, conformers and spins. It sought the path from random guesses with the bonds half made, and by drawing the free molecules together, and followed each saddle down on both sides. Isomers of one complex are taken to interconvert freely.", "structures": "The lowest few forms of each molecule and the lowest path's saddles were relaxed in ωB97X-D3(BJ), in def2-TZVP with def2-SVP on C and H. So were that path's intermediates, and the reactants' complex and the deepest one where the potential binds them by over 34 kJ/mol, in one whole spin. That functional also gave the harmonic vibrations (by finite differences), the dipoles, the Mayer bond orders and the Hirshfeld charges, whose free atoms are spherical, spin-restricted Hartree–Fock ones.", "energies": "Single points on those structures in def2-TZVPD, with no counterpoise correction. ωB97M-V is the main method, and each molecule has the spin that is lowest in it. Open shells are unrestricted, and so is a singlet saddle, pair's complex or molecule with a partly filled d shell, where ωB97X-D3(BJ) finds that lower. Those states were tested for stability only in that functional, from which the others start. The d⁰ molecules of Cr, Ru and Os were tested too, unless a doubt says otherwise, but are taken as open shells only where all four functionals prefer that by 8 kJ/mol or more, since exact exchange favours it. Other singlet molecules are restricted and untested. r²SCAN has no exact exchange, and usually puts barriers too low. Spin–orbit coupling is left out, but for the levels of free O, OH and halogen atoms, which are from separate first-order PBE0 runs in our DFT code.", "CCSD(T)": "On restricted Hartree–Fock orbitals with a frozen core, in def2-TZVPP, plus MP2's change on going to def2-QZVPP. It isn't extrapolated to a complete basis. Transition metals' outer s and p shells, and the d shells of Ga to Br and In to I, are correlated in these valence bases with no counterpoise correction, which overbinds their saddles and complexes (by up to 26 kJ/mol, or 39%, in a few tests in MP2).", "thermal_terms": "Ideal gases at 1 bar, of rigid rotors with unscaled harmonic vibrations, each in one conformer. The entropy of modes under about 100 cm⁻¹ is damped by Grimme's formula. All the methods share these terms.", "rates": "Transition-state theory from the free reactants over each saddle, with Eckart's tunnelling. That is in series with their meeting, as hard spheres 5 Å across, and with the products' parting, by detailed balance with such a meeting (or for a single product, with its falling apart at kT/h). They're forward rates, in the limit of high pressure, with any complex in a steady state. An error of 10 kJ/mol changes one eightfold at 300 °C. The shared entropies' error can be tenfold too, and isn't in the spread."}, "known_errors": ["Against measurements on small molecules, ωB97M-V missed three of our five marks. Its reaction enthalpies are off by 7 kJ/mol on average (8%) in 27 cases with no transition metal, which passed, and by 20 (24%) in 14 with one, which missed. Its 16 rates of abstraction are off threefold on average, which passed. Its 12 other rates are off twentyfold, and their changes between like cases by 106%, which missed. The worst are its only two of transition metals: Ti(NMe2)4 with NH3 is ten million times too slow, for no known reason, and Fe(CO)4 with H2, which changes spin, 20,000 times too fast. Its 20 activation energies are off by 7 kJ/mol (42%), which missed. In that order CCSD(T), which lacks that Ti case, is off by 6%, 16%, elevenfold, eightfold and 21%. Four more cases have no calculated rate. Nearly all the rates are of silanes and germanes, and none is of Mo, W, Ru, Rh or Ir, nor of an exchange between centres, a silylation, an addition to an oxo or a transfer of O.", "In 47 random cases with a rate, most of them small, a separate search from other random starts gave one over ten times higher in 1 (2%), by 300,000 times, and over ten times lower in 2.", "DFT refines only the potential's lowest saddle for a stage, unless that fails. "], "molecules": {"TiCl4": {"spin": "singlet", "reacting_bonds": ["Ti–Cl 2.16 Å, order 1.20"], "dipole_D": 0.0, "symmetry_number": 12}, "SiHCl": {"spin": "singlet", "dipole_D": 1.05, "symmetry_number": 1}, "Ti(SiHCl2)Cl3": {"spin": "singlet", "reacting_bonds": ["Ti–Si 2.50 Å, order 0.93", "Si–Cl 2.04 Å, order 1.18"], "dipole_D": 1.23, "symmetry_number": 1}}, "the_parted_bond_in_the_product": "Ti–Cl 3.68 Å, order 0.05", "reaction_enthalpy_at_298_K_kJ_mol": {"ωB97M-V": -127.4, "PW6B95-D3(BJ)": -127.7, "PBE0-D3(BJ)": -138.1, "r²SCAN-D4": -127.7, "CCSD(T)": -120.8, "range": "17.3 kJ/mol, 13% of their mean size", "signs": "agree"}, "of_which_zero_point_kJ_mol": 9.5, "reaction_entropy_at_298_K_J_mol_K": -150.2, "ωB97M-V_reaction_free_energy_at_1_bar_kJ_mol": {"100 °C": -70.1, "200 °C": -53.2, "300 °C": -36.3, "400 °C": -19.3}, "paths": [{"whole_spin": "singlet", "tries": 64, "path": "The lowest found. A lower one may exist.", "stages": [{"no_barrier": "On the potential the free reactants can fall together into the product with no barrier. ωB97X-D3(BJ) single points at 21 places on that approach, from +0 to -170 kJ/mol over those molecules in their lowest spins, show none over 4 kJ/mol, though one between two of them wouldn't show, and that functional and basis tend to bind more than ωB97M-V does."}], "lowest_complexes_found": [{"what": "an intermediate with both the old and the new bonds, off the path that was found", "enthalpy_over_the_free_reactants_at_298_K_kJ_mol": {"ωB97M-V": -73.3, "PW6B95-D3(BJ)": -91.6, "PBE0-D3(BJ)": -87.2, "r²SCAN-D4": -83.3, "range": "18.3 kJ/mol, 22% of their mean size", "signs": "agree"}, "entropy_at_298_K_J_mol_K": -166.5, "parting": ["Ti–Cl 2.55 Å, order 0.47"], "forming": ["Ti–Si 2.83 Å, order 0.33", "Si–Cl 2.20 Å, order 0.85"], "other_bonds_between_the_two": ["Ti–H 1.93 Å, order 0.33", "Ti–Cl 2.54 Å, order 0.47"], "charge_on_the_first_reactants_atoms_e": -0.1}]}], "rates": {"no_saddle": "The methods enter only by the reaction's free energy, so their agreement says nothing of the rate's error.", "°C": [100, 200, 300, 400], "log10_rate_constant_cm3_per_molecule_and_s": {"hard spheres": [-9.5, -9.4, -9.4, -9.4]}, "ωB97M-V_log10_chance_per_collision": [0.0, 0.0, 0.0, 0.0], "ωB97M-V_limited_at_300_°C_by": "the reactants' meeting, so this is only a ceiling, and the need to line up can make the real rate far lower"}, "doubts": ["A single product has to lose its energy in collisions, so at a reactor's low pressure the rate can be far lower, or the product may fall apart in another way."], "run_times": ["search over shapes, conformers and spins, with the learned potential OrbMol-v2, 3 runs (3 to 8 atoms): 14 to 27 s each on 4 vCPUs (AMD EPYC, Intel Xeon).", "ωB97X-D3(BJ) relaxations and vibrations, and single points in four functionals, in PySCF, 2 runs (5 to 8 atoms): 186 to 386 s each on 8 vCPUs (AMD EPYC).", "ωB97X-D3(BJ) relaxations and vibrations, and single points in four functionals, in PySCF (3 atoms): 33 s on 4 vCPUs (AMD EPYC).", "search for a reaction's path, with the learned potential OrbMol-v2 (8 atoms): 133 s on 16 vCPUs (AMD EPYC).", "ωB97X-D3(BJ) single points along a path, in PySCF (8 atoms): 397 s on 8 vCPUs (AMD EPYC).", "ωB97X-D3(BJ) relaxation of a complex, its vibrations, and single points in four functionals, in PySCF (8 atoms): 1,316 s on 8 vCPUs (AMD EPYC).", "CCSD(T) in a triple-zeta basis, and MP2 in that and a quadruple-zeta one, in PySCF (5 atoms): 423 s on 8 vCPUs (AMD EPYC).", "CCSD(T) in a triple-zeta basis, and MP2 in that and a quadruple-zeta one, in PySCF (3 atoms): 40 s on 4 vCPUs (AMD EPYC).", "CCSD(T) in a triple-zeta basis, and MP2 in that and a quadruple-zeta one, in PySCF (8 atoms): 1,381 s on 16 vCPUs (Intel Xeon)."]}